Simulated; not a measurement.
{"formula": "Ra2Ag5CmS6", "space_group": "C2/m", "property": "Bader charges", "method": {"name": "r²SCAN, with Bader's analysis of the density", "program": "our DFT code", "known_error": "In our tests on over 100 crystals, our DFT code's and VASP's mean charges of an element differed by 0.01 e in the median, and by about 0.3 e at most, in perchlorates, where our DFT code's match a calculation with all the electrons."}, "notes": ["Sites are numbered by element in the order of the structure's list, and are given only where an element's atoms differ by 0.05 e or more.", "A Bader charge is not an oxidation state: in a salt it's usually smaller, and in an alloy it also counts how the atoms share the space.", "Our own script averages the atoms' charges, and gives any maximum of the density on a bond between two like atoms of a non-metal or metalloid to those atoms.", "The values leave out spin–orbit coupling.", "The remaining notes are on the crystal's structure and ground state.", "Nearly all the compounds of Cm and Ra from which the hull is built are copies of like elements' compounds, so a missing competing phase is likelier than usual.", "The gap in r²SCAN is typically 20 to 30% too narrow, by our tests.", "r²SCAN can choose the wrong magnetic order, or give one to a crystal that really has none."], "values": {"mean_charges_e": {"Ag": 0.33, "Ra": 1.52, "Cm": 1.85, "S": -1.09}, "charges_of_unlike_sites_e": {"Ag1": 0.29, "Ag2": 0.32, "Ag3": 0.37, "S1": -1.28, "S2": -0.93, "S3": -1.08}, "mean_basin_volumes_Å3": {"Ag": 20.1, "Ra": 29.8, "Cm": 19.8, "S": 26.6}}, "structure": {"cell": {"a": 14.171, "b": 4.281, "c": 11.22, "beta": 94.09}, "sites": [["Ag", "2a", 0, 0, 0], ["Ag", "4i", 0.0223, 0, 0.2528], ["Ag", "4i", 0.3615, 0, 0.0401], ["Ra", "4i", 0.2508, 0, 0.7101], ["Cm", "2d", 0, 0.5, 0.5], ["S", "4i", 0.1259, 0, 0.4517], ["S", "4i", 0.1582, 0, 0.0923], ["S", "4i", 0.4199, 0, 0.2623]], "relaxed_in": "r²SCAN", "starting_structure": "a guess, made by putting other elements into another crystal's structure, with its cell estimated from like compounds, by learned potentials and a fit to DFT's volumes"}, "ground_state": {"method": "r²SCAN", "program": "our DFT code", "energy_above_hull_meV_per_atom": 0, "magnetic_order": "antiferromagnetic"}, "run_times": {"this_property": ["Our DFT code, r²SCAN single point with Bader charges (28 atoms, 60 k-points, spin-polarised): 95 s on 16 vCPUs (Intel Xeon)."]}}